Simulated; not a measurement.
{"reaction": "CH3CH2SH + cyclo[OSiH2OSiH2] → CH3CH2SSiH2OSiH2OH", "site": "cyclo[OSiH2OSiH2] stands for a siloxane ring of two Si. The surface is silica.", "what": "Exchange, which opens the ring. It breaks H–S and Si–O, and makes H–O and Si–S.", "about": "In area-selective deposition, unwanted growth often starts at a few sites or flaws of the surface that should stay bare. This is one first reaction at such a site, of a precursor, a fragment of one, an inhibitor, a co-reactant or a by-product. The second reactant is a small molecule that stands for one site of a surface, and its other groups only cap the bonds that would go on into the solid. It's free in the gas, so it lacks the solid's stiffness, crowding and neighbouring sites, and a cap that bends round and binds can set a value or a trend. Each molecule is taken as a monomer, though some dimerise, as many of Al's do. The entropies and rates are those of two free molecules, so they don't give a chance of sticking to a surface. The reaction was listed by rule, so the same pair may react faster in another way, and its molecules may never have been made. A complex may be held by a cap, and needn't be the lowest. Formulas show which atoms were joined at the start, and no multiple bonds.", "method": {"program": "PySCF 2.15.1, in Gaussian basis sets with density fitting. Elements beyond Kr have scalar-relativistic core potentials, and lighter ones no relativity.", "search": "The learned potential OrbMol-v2 searched each molecule's shapes, conformers and spins. It sought the path from random guesses with the bonds half made, and by drawing the free molecules together, and followed each saddle down on both sides. Isomers of one complex are taken to interconvert freely.", "structures": "The lowest few forms of each molecule and the lowest path's saddles were relaxed in ωB97X-D3(BJ), in def2-TZVP with def2-SVP on C and H. So were that path's intermediates, and the reactants' complex and the deepest one where the potential binds them by over 34 kJ/mol, in one whole spin. That functional also gave the harmonic vibrations (by finite differences), the dipoles, the Mayer bond orders and the Hirshfeld charges, whose free atoms are spherical, spin-restricted Hartree–Fock ones.", "energies": "Single points on those structures in def2-TZVPD, with no counterpoise correction. ωB97M-V is the main method, and each molecule has the spin that is lowest in it. Open shells are unrestricted, and so is a singlet saddle, pair's complex or molecule with a partly filled d shell, where ωB97X-D3(BJ) finds that lower. Those states were tested for stability only in that functional, from which the others start. The d⁰ molecules of Cr, Ru and Os were tested too, unless a doubt says otherwise, but are taken as open shells only where all four functionals prefer that by 8 kJ/mol or more, since exact exchange favours it. Other singlet molecules are restricted and untested. r²SCAN has no exact exchange, and usually puts barriers too low. Spin–orbit coupling is left out, but for the levels of free O, OH and halogen atoms, which are from separate first-order PBE0 runs in our DFT code.", "CCSD(T)": "On restricted Hartree–Fock orbitals with a frozen core, in def2-TZVPP, plus MP2's change on going to def2-QZVPP. It isn't extrapolated to a complete basis. Transition metals' outer s and p shells, and the d shells of Ga to Br and In to I, are correlated in these valence bases with no counterpoise correction, which overbinds their saddles and complexes (by up to 26 kJ/mol, or 39%, in a few tests in MP2).", "thermal_terms": "Ideal gases at 1 bar, of rigid rotors with unscaled harmonic vibrations, each in one conformer. The entropy of modes under about 100 cm⁻¹ is damped by Grimme's formula. All the methods share these terms.", "rates": "Transition-state theory from the free reactants over each saddle, with Eckart's tunnelling. That is in series with their meeting, as hard spheres 5 Å across, and with the products' parting, by detailed balance with such a meeting (or for a single product, with its falling apart at kT/h). They're forward rates, in the limit of high pressure, with any complex in a steady state. An error of 10 kJ/mol changes one eightfold at 300 °C. The shared entropies' error can be tenfold too, and isn't in the spread."}, "known_errors": ["Against measurements on small molecules, ωB97M-V missed three of our five marks. Its reaction enthalpies are off by 7 kJ/mol on average (8%) in 27 cases with no transition metal, which passed, and by 20 (24%) in 14 with one, which missed. Its 16 rates of abstraction are off threefold on average, which passed. Its 12 other rates are off twentyfold, and their changes between like cases by 106%, which missed. The worst are its only two of transition metals: Ti(NMe2)4 with NH3 is ten million times too slow, for no known reason, and Fe(CO)4 with H2, which changes spin, 20,000 times too fast. Its 20 activation energies are off by 7 kJ/mol (42%), which missed. In that order CCSD(T), which lacks that Ti case, is off by 6%, 16%, elevenfold, eightfold and 21%. Four more cases have no calculated rate. Nearly all the rates are of silanes and germanes, and none is of Mo, W, Ru, Rh or Ir, nor of an exchange between centres, a silylation, an addition to an oxo or a transfer of O.", "In 47 random cases with a rate, most of them small, a separate search from other random starts gave one over ten times higher in 1 (2%), by 300,000 times, and over ten times lower in 2.", "DFT refines only the potential's lowest saddle for a stage, unless that fails. ", "No site's model was checked against a measurement on a surface. So a small difference between two sites may be chance."], "molecules": {"CH3CH2SH": {"spin": "singlet", "reacting_bonds": ["H–S 1.34 Å, order 0.97"], "dipole_D": 1.69, "symmetry_number": 1}, "cyclo[OSiH2OSiH2]": {"spin": "singlet", "reacting_bonds": ["Si–O 1.68 Å, order 1.06"], "charges_e": ["Si +0.50"], "dipole_D": 0.0, "symmetry_number": 4}, "CH3CH2SSiH2OSiH2OH": {"spin": "singlet", "reacting_bonds": ["H–O 0.97 Å, order 0.91", "Si–S 2.13 Å, order 1.12"], "charges_e": ["Si +0.38"], "dipole_D": 2.66, "symmetry_number": 1}}, "the_parted_bond_in_the_product": "H–S 2.62 Å, order 0.06", "reaction_enthalpy_at_298_K_kJ_mol": {"ωB97M-V": -82.0, "PW6B95-D3(BJ)": -80.9, "PBE0-D3(BJ)": -92.9, "r²SCAN-D4": -87.5, "CCSD(T)": -82.7, "range": "12.0 kJ/mol, 14% of their mean size", "signs": "agree"}, "of_which_zero_point_kJ_mol": 9.8, "reaction_entropy_at_298_K_J_mol_K": -143.5, "ωB97M-V_reaction_free_energy_at_1_bar_kJ_mol": {"100 °C": -27.4, "200 °C": -11.7, "300 °C": 4.0, "400 °C": 19.7}, "paths": [{"whole_spin": "singlet", "tries": 176, "path": "The lowest found. A lower one may exist.", "stages": [{"saddle_between": "the reactants' complex and the product, by descents on the potential, whose saddle is like this one", "imaginary_mode_cm-1": "907i", "enthalpy_over_the_free_reactants_at_298_K_kJ_mol": {"ωB97M-V": 81.8, "PW6B95-D3(BJ)": 75.8, "PBE0-D3(BJ)": 62.3, "r²SCAN-D4": 64.9, "CCSD(T)": 86.2, "range": "23.9 kJ/mol, 32% of their mean size", "signs": "agree"}, "of_which_zero_point_kJ_mol": -2.7, "entropy_at_298_K_J_mol_K": -161.1, "parting": ["H–S 1.75 Å, order 0.45", "Si–O 1.82 Å, order 0.73"], "forming": ["H–O 1.12 Å, order 0.52", "Si–S 2.40 Å, order 0.73"], "charge_on_the_first_reactants_atoms_e": 0.04, "structure_Å": "C 0.00 0.00 0.00; H -0.58 0.18 0.92; H -0.71 -0.11 -0.83; H 0.54 -0.95 0.10; C 0.97 1.15 -0.26; H 0.43 2.10 -0.35; H 1.68 1.25 0.58; S 1.96 0.87 -1.76; H 2.30 2.53 -2.19; O 1.78 3.22 -2.90; Si 1.06 4.39 -3.91; H 0.55 5.53 -3.11; H 2.01 4.85 -4.94; O -0.03 3.28 -4.36; Si 0.57 1.95 -3.39; H -0.64 1.69 -2.58; H 0.98 1.00 -4.45"}]}], "rates": {"°C": [100, 200, 300, 400], "log10_rate_constant_cm3_per_molecule_and_s": {"ωB97M-V": [-26.1, -23.7, -22.1, -20.9], "PW6B95-D3(BJ)": [-25.3, -23.1, -21.6, -20.5], "PBE0-D3(BJ)": [-23.4, -21.6, -20.3, -19.4], "r²SCAN-D4": [-23.8, -21.9, -20.6, -19.6], "CCSD(T)": [-26.8, -24.2, -22.5, -21.3], "range": [3.4, 2.6, 2.2, 1.9]}, "ωB97M-V_log10_chance_per_collision": [-16.7, -14.3, -12.8, -11.6], "ωB97M-V_limited_at_300_°C_by": "a saddle", "ωB97M-V_tunnelling_factor_at_the_highest_saddle": [1.8, 1.4, 1.3, 1.2]}, "run_times": ["search over shapes, conformers and spins, with the learned potential OrbMol-v2, 3 runs (8 to 17 atoms): 16 to 86 s each on 4 vCPUs (AMD EPYC, Intel Xeon).", "ωB97X-D3(BJ) relaxations and vibrations, and single points in four functionals, in PySCF (9 atoms): 141 s on 4 vCPUs (AMD EPYC).", "ωB97X-D3(BJ) relaxations and vibrations, and single points in four functionals, in PySCF, 2 runs (8 to 17 atoms): 87 to 1,367 s each on 8 vCPUs (AMD EPYC).", "search for a reaction's path, with the learned potential OrbMol-v2, 2 runs (17 atoms): 208 to 351 s each on 16 vCPUs (AMD EPYC, Intel Xeon).", "ωB97X-D3(BJ) saddle search and vibrations, and single points in four functionals, in PySCF (17 atoms): 1,175 s on 8 vCPUs (AMD EPYC).", "CCSD(T) in a triple-zeta basis, and MP2 in that and a quadruple-zeta one, in PySCF, 2 runs (17 atoms): 1,433 to 2,454 s each on 16 vCPUs (AMD EPYC).", "CCSD(T) in a triple-zeta basis, and MP2 in that and a quadruple-zeta one, in PySCF (9 atoms): 85 s on 4 vCPUs (AMD EPYC).", "CCSD(T) in a triple-zeta basis, and MP2 in that and a quadruple-zeta one, in PySCF (8 atoms): 163 s on 8 vCPUs (AMD EPYC)."]}